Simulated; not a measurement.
{"series": "Adsorption of compounds of Ga on amorphous InGaZnO₄ with 6.9 OH per nm²", "what_changes": "the ligands", "about": "These values are gathered from the members' own records, and the series may have further members that aren't given here. A pair of members is compared in the methods that have both. The methods disagree on it if two put it in opposite orders, each by more than any stated margin, and it's otherwise too close to tell if one is within that margin. Signs are counted likewise. A percentage is null where the mean size is within the margin. Agreement between methods doesn't show that they're right.", "quantities": [{"quantity": "adsorption energy, in eV", "methods_and_checks": ["Plane-wave PAW DFT, with one adsorbate in a periodic slab's cell. A learned potential proposed the poses, r²SCAN+rVV10 relaxed the best, and the other functionals took its lowest structure, which they relaxed again on metals and left as it was elsewhere, so another form may be lower in them. Each value is for the lowest structure found in which the adsorbate stays whole, counted from the clean slab and the free adsorbate, and is negative for binding. A member that reacted in every start, or in effect in its lowest structure, is missing. Reactions weren't searched for and no barrier was calculated, so a member with no remark on a lower product may be only metastable too. Members can also differ in their cell, as each one's coverage shows, and unlike surfaces in their slab's thickness and in how fully they're ended."], "members": [{"member": "GaCl3", "note": "0.9 per nm²; Ga bonded to the surface's O at 1.89 Å, hydrogen-bonded; counted from a metastable form of the clean slab; counted from the monomer, though its vapour can be largely dimers; the search also met a lower product of a reaction, at -2.64 eV in r²SCAN+rVV10; its class is unchecked against measurements", "r²SCAN+rVV10": -2.22, "rev-vdW-DF2": -1.87, "RPBE-D3": -1.69, "HSE06-D3": -2.27, "ωB97M-V": -2.18}, {"member": "GaMe3", "note": "0.9 per nm²; Ga bonded to the surface's O at 2.06 Å; counted from a metastable form of the clean slab; the search also met a lower product of a reaction, at -1.98 eV in r²SCAN+rVV10; its class is unchecked against measurements", "r²SCAN+rVV10": -1.31, "rev-vdW-DF2": -1.05, "RPBE-D3": -0.96, "HSE06-D3": -1.32, "ωB97M-V": -1.25}, {"member": "GaEt3", "note": "0.9 per nm²; Ga bonded to the surface's O at 2.07 Å; counted from a metastable form of the clean slab; its class is unchecked against measurements", "r²SCAN+rVV10": -1.56, "rev-vdW-DF2": -1.24, "RPBE-D3": -1.21, "HSE06-D3": -1.56, "ωB97M-V": -1.54}, {"member": "Ga(NMe2)3", "note": "0.9 per nm²; Ga bonded to the surface's O at 1.85 Å, hydrogen-bonded, with 1 Ga–O bond of the slab opened; counted from a metastable form of the clean slab; counted from the monomer, though its vapour can be largely dimers; its class is unchecked against measurements", "r²SCAN+rVV10": -2.91, "rev-vdW-DF2": -2.58, "RPBE-D3": -2.67, "HSE06-D3": -2.78, "ωB97M-V": -2.86}], "agreement": {"margin": 0.05, "all methods": {"on_each_member's_sign": {"agree": 4, "disagree": 0}, "on_each_pair's_order": {"agree": 6, "disagree": 0}}, "rev-vdW-DF2 against r²SCAN+rVV10": {"on_each_member's_sign": {"agree": 4, "disagree": 0}, "on_each_pair's_order": {"agree": 6, "disagree": 0}, "mean_difference": 0.315, "mean_absolute_difference_as_percent_of_the_mean_size": 15.8, "mean_absolute_difference_in_changes_between_members_as_percent_of_their_mean_size": 5.1}, "RPBE-D3 against r²SCAN+rVV10": {"on_each_member's_sign": {"agree": 4, "disagree": 0}, "on_each_pair's_order": {"agree": 6, "disagree": 0}, "mean_difference": 0.368, "mean_absolute_difference_as_percent_of_the_mean_size": 18.4, "mean_absolute_difference_in_changes_between_members_as_percent_of_their_mean_size": 15.9}, "HSE06-D3 against r²SCAN+rVV10": {"on_each_member's_sign": {"agree": 4, "disagree": 0}, "on_each_pair's_order": {"agree": 6, "disagree": 0}, "mean_difference": 0.0175, "mean_absolute_difference_as_percent_of_the_mean_size": 2.4, "mean_absolute_difference_in_changes_between_members_as_percent_of_their_mean_size": 10.1}, "ωB97M-V against r²SCAN+rVV10": {"on_each_member's_sign": {"agree": 4, "disagree": 0}, "on_each_pair's_order": {"agree": 6, "disagree": 0}, "mean_difference": 0.0425, "mean_absolute_difference_as_percent_of_the_mean_size": 2.1, "mean_absolute_difference_in_changes_between_members_as_percent_of_their_mean_size": 2.4}}}]}